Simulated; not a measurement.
{"material": "P6₃/mmc Ti₃AlC₂(0001) on I4/mmm OsAl₂(001)", "family": "metals on semiconductors and insulators", "design": {"substrate": "OsAl2", "film": "Ti3AlC2", "fit": 1}, "method": "One abrupt interface between two stoichiometric slabs in vacuum, at 0 K, with the film strained to the substrate. Indices are on the axes of each space group's standard setting. Each crystal was relaxed beforehand in r²SCAN+rVV10 in VASP. The learned potential PET-MAD ranked its faces and endings, and with D3 chose the arrangement, and but for magnetic metals and some other magnets set the film's thinning and inner displacements and each slab's far face, which DFT holds as they are. r²SCAN+rVV10 in our DFT code (PAW, 480 eV, dipole correction) relaxed up to 6 Å on each side of the interface, and the same atoms of each slab alone, for up to three pairs of endings. The values are those of the pair with the highest work of separation less the cost of its two cuts, which is the potential's less what the bare slabs gain in DFT. Band edges are those of the unstrained bulk crystals in HSE06, plus any spin–orbit shift from r²SCAN in VASP, lined up by the atoms' potentials in each slab's middle, and followed to the interface along any field there.", "check_against_measurements": {"summary": "The barriers were compared with published measurements on 249 pairs, whatever face was measured and with a pair's two barriers related by its measured gap, and were 0.45 eV off for electrons and 0.53 for holes (root mean square), with the largest misses on wide gaps. Their differences between two substrates under one metal beat predicting none, though for electrons only narrowly without the gaps of over 5 eV, but those between two metals on one substrate didn't: they were 0.44 eV off against 0.38, though 70% of those measured at 0.2 eV or more had the right sign. The works were compared with those of 62 pairs, mostly from liquid drops on ceramics or glass and then raised by 28% (the median by which the solid metals' calculated surface energies exceed their liquids' measured surface tensions), and were 0.76 J/m² too high on average, most of all on nitrides, SiC and diamond, and their differences were worse than predicting none (1.04 against 0.54 J/m²). The dipole is unchecked. Where two metals' barriers were calculated to differ by 0.65 eV or more, the measured difference was typically a third of that, so a ranking of metals is the calculation's, and may not hold in real contacts. The 25 electron barriers that were calculated at 0.6 eV or less, with 1.5 eV or more for holes, were 0.5 eV too low on average. About a fifth of the library was added after this comparison: most of its magnets, ordered alloys and semimetals, every crystal of over 24 atoms, and those with Pr, Nd or a noble gas. Eleven electron barriers with those metals, seven of them Cr's, were then 0.77 eV off, or 0.43 without Cr on BN, which was 2.2 eV too low. Three more were stopped unfinished.", "properties": {"electron barrier": {"bar": "missed, with an error in a change of substrate of 0.63 eV, against a bar of 0.40 and 1.31 for predicting no change", "least_change_taken_as_resolved": "0.65 eV"}, "hole barrier": {"bar": "missed, with an error in a change of substrate of 0.80 eV, against a bar of 0.40 and 1.71 for predicting no change", "least_change_taken_as_resolved": "0.8 eV"}}, "failed": {"a barrier's change between two metals on one substrate": "an error of 0.44 eV, against a bar of 0.40 and 0.38 for predicting no change", "work of separation": "an error in a change of 1.04 J/m², against a bar of 0.45 and 0.54 for predicting no change"}}, "known_limit": "Against measurements of liquid metals on crystals with a gap, this method's works of separation did worse than predicting no change. They are those of ideal, clean faces, and can be many times the measured ones, above all on diamond, SiC and nitrides. Our DFT code often warns that a k-mesh, which is shifted off Γ, lacks the crystal's symmetry. For 107 bulk crystals with that warning, the HSE06 gaps were within 0.1 eV of VASP's. Its effect on the slabs is untested.", "warnings": ["Nothing tests how far the two crystals would react in time, or whether this interface could be grown. Other faces, endings or oxygen contents can give very different values."], "caution": "Some of these results are doubtful; see the notes after them.", "substrate": {"formula": "OsAl2", "space_group": "I4/mmm", "lattice_lengths_A": [3.149, 3.149, 8.285], "face": "(001)", "cells_in_the_ending": 1, "outer_planes_before_relaxing": "Al, Os at 1.3 Å, Al at 2.7 Å", "on_the_relaxed_bare_face": "each element's outermost atom lies at a depth of 0.0 Å for Al and 1.3 Å for Os", "hse06_gap_eV": 1.03, "r2scan_rvv10_gap_without_spin_orbit_coupling_eV": 0.5, "spin_orbit_coupling_included": true, "bare_ionisation_energy_eV": 3.94, "bare_electron_affinity_eV": 2.91}, "film": {"formula": "Ti3AlC2", "space_group": "P6_3/mmc", "lattice_lengths_A": [3.067, 3.067, 18.604], "face": "(0001)", "cells_in_the_ending": 1, "outer_planes_before_relaxing": "Ti, C at 1.1 Å, Ti at 2.4 Å", "on_the_relaxed_bare_face": "each element's outermost atom lies at a depth of 0.0 Å for Ti, 1.0 Å for C and 6.9 Å for Al", "note": "The lattice lengths are the unstrained crystal's, and the bare levels the strained film's.", "bare_work_function_eV": 4.78}, "fit": "6 cells of Ti₃AlC₂(0001) on 5 of OsAl₂(001), with [11-20] along [010], in 49.6 Å² and 162 atoms; the film is strained by +2.7% and −1.2% in the plane and −0.3% along its normal", "values": {"electron_barrier_eV": 0.46, "hole_barrier_eV": 0.57, "work_of_separation_J_per_m2": 3.59, "shortest_distance_across_A": 2.55, "interface_dipole_eV": 1.41}, "standard_errors": {}, "definitions": {"electron_barrier_eV": "The substrate's conduction edge less the Fermi level.", "hole_barrier_eV": "The Fermi level less the substrate's valence edge.", "work_of_separation_J_per_m2": "The energy to part the interface into two relaxed slabs, with the film still strained.", "shortest_distance_across_A": "The shortest distance between an atom of the substrate and one of the film.", "interface_dipole_eV": "How far joining raises the film's levels against the substrate's, from where a common vacuum level puts them."}, "search": ["the learned potential PET-MAD, with D3's dispersion, relaxed 32 placings of 2 pairs of endings, and has a work of separation of 3.97 J/m² for this one", "OsAl₂ ends, before relaxing and in one cell of its face, in Al, Os at 1.3 Å, Al at 2.7 Å", "Ti₃AlC₂ ends, before relaxing and in one cell of its face, in Ti, C at 1.1 Å, Ti at 2.4 Å"], "other_endings": ["in the same DFT with Ti₃AlC₂ ending in Al, Ti at 2.3 Å, which ranks 1.23 J/m² behind: electron barrier 0.37 eV, hole barrier 0.67 eV, dipole +1.15 eV and work of separation 2.35 J/m², with a bare work function of 4.43 eV for Ti₃AlC₂ and Al–Al nearest across (its joined cell's furthest atom, of Al, moved 1.65 Å; less sure, for a field in a slab, states deep in a bare slab's gap and a rearranged joined cell)"], "bonding": "shortest distance across 2.55 Å (Ti–Al, the film's atom first); contacts within 1.17 times their covalent radii and 0.7 Å of both atoms' shortest: Ti–Al 28.2 per nm² at 2.55–3.12 Å", "structure": {"cell_A": [[3.149, 0.0, 0.0], [0.0, 15.746, 0.0], [0.0, 0.0, 56.0]], "symbols": "Al Os Al Al Os Al Al Os Al Al Os Al Al Os Al Al Os Al Al Os Al Al Os Al Al Os Al Al Os Al Al Os Al Al Os Al Al Os Al Al Os Al Al Os Al Al Os Al Al Os Al Al Os Al Al Os Al Al Os Al Al Os Al Al Os Al Al Os Al Al Os Al Al Os Al Al Os Al Al Os Al Al Os Al Al Os Al Al Os Al Al Ti C Ti C Ti Al Ti C Ti C Ti Al Ti C Ti C Ti Al Ti C Ti C Ti Al Ti C Ti C Ti Al Ti C Ti C Ti Al Ti C Ti C Ti Al Ti C Ti C Ti Al Ti C Ti C Ti Al Ti C Ti C Ti Al Ti C Ti C Ti Al Ti C Ti C Ti", "substrate_atoms": 90, "positions_from_the_learned_potential_A": [[0.01, 0.0, 7.13], [1.58, 1.57, 8.44], [0.0, 0.0, 9.76], [1.58, 1.58, 11.24], [0.0, 0.0, 12.55], [1.57, 1.57, 13.89], [0.0, 0.0, 15.35], [1.57, 1.57, 16.69], [0.0, 0.0, 18.03], [1.57, 1.57, 19.5], [0.0, 0.0, 20.83], [1.57, 1.57, 22.17], [0.0, 0.0, 23.64], [1.57, 1.57, 24.98], [3.15, 0.04, 26.32], [1.57, 1.62, 27.96], [3.15, 15.67, 29.16], [1.57, 1.46, 30.57], [0.01, 3.15, 7.13], [1.58, 4.72, 8.44], [0.0, 3.15, 9.76], [1.58, 4.72, 11.24], [0.0, 3.15, 12.55], [1.57, 4.72, 13.89], [0.0, 3.15, 15.35], [1.57, 4.72, 16.69], [0.0, 3.15, 18.03], [1.57, 4.72, 19.5], [0.0, 3.15, 20.83], [1.57, 4.72, 22.17], [0.0, 3.15, 23.64], [1.57, 4.72, 24.98], [0.0, 3.13, 26.3], [1.57, 4.66, 27.84], [3.15, 3.21, 29.33], [1.57, 5.13, 30.42], [0.01, 6.3, 7.13], [1.58, 7.87, 8.44], [0.0, 6.3, 9.76], [1.58, 7.87, 11.24], [0.0, 6.3, 12.55], [1.57, 7.87, 13.89], [0.0, 6.3, 15.35], [1.57, 7.87, 16.69], [0.0, 6.3, 18.03], [1.57, 7.87, 19.5], [0.0, 6.3, 20.83], [1.57, 7.87, 22.17], [0.0, 6.3, 23.64], [1.57, 7.87, 24.98], [3.15, 6.28, 26.3], [1.57, 7.93, 27.7], [3.15, 6.37, 28.93], [1.57, 7.86, 30.37], [0.01, 9.45, 7.13], [1.58, 11.02, 8.44], [0.0, 9.45, 9.76], [1.58, 11.02, 11.24], [0.0, 9.45, 12.55], [1.57, 11.02, 13.89], [0.0, 9.45, 15.35], [1.57, 11.02, 16.69], [0.0, 9.45, 18.03], [1.57, 11.02, 19.5], [0.0, 9.45, 20.83], [1.57, 11.02, 22.17], [0.0, 9.45, 23.64], [1.57, 11.02, 24.98], [3.15, 9.45, 26.25], [1.57, 10.97, 27.7], [3.15, 9.45, 29.03], [1.57, 11.06, 30.39], [0.01, 12.6, 7.13], [1.58, 14.17, 8.44], [0.0, 12.6, 9.76], [1.58, 14.17, 11.24], [0.0, 12.6, 12.55], [1.57, 14.17, 13.89], [0.0, 12.6, 15.35], [1.57, 14.17, 16.69], [0.0, 12.6, 18.03], [1.57, 14.17, 19.5], [0.0, 12.6, 20.83], [1.57, 14.17, 22.17], [0.0, 12.6, 23.64], [1.57, 14.17, 24.98], [3.15, 12.6, 26.28], [1.57, 14.19, 27.76], [3.15, 12.53, 28.93], [1.57, 13.85, 30.37], [0.0, 8.56, 48.87], [3.15, 6.78, 46.64], [1.57, 7.65, 45.56], [3.15, 8.53, 44.28], [3.15, 6.78, 43.0], [1.57, 7.65, 41.93], [3.15, 8.51, 39.65], [1.57, 7.64, 37.37], [3.15, 6.78, 36.29], [3.15, 8.51, 34.96], [1.57, 7.63, 33.69], [3.15, 6.72, 32.53], [1.58, 5.94, 48.87], [1.57, 4.16, 46.64], [3.15, 5.03, 45.56], [1.57, 5.91, 44.28], [1.57, 4.15, 43.0], [3.15, 5.02, 41.93], [1.57, 5.89, 39.65], [3.15, 5.02, 37.37], [1.57, 4.17, 36.32], [1.57, 5.92, 34.97], [3.15, 4.99, 33.7], [1.57, 4.03, 32.74], [0.0, 3.31, 48.87], [3.15, 1.54, 46.64], [1.57, 2.4, 45.56], [3.15, 3.28, 44.28], [3.15, 1.53, 43.0], [1.57, 2.4, 41.93], [3.15, 3.27, 39.65], [1.57, 2.4, 37.37], [3.15, 1.53, 36.34], [3.15, 3.29, 35.07], [1.57, 2.39, 33.87], [3.15, 1.56, 32.78], [1.58, 0.69, 48.87], [1.57, 14.66, 46.64], [3.15, 15.53, 45.56], [1.57, 0.66, 44.28], [1.57, 14.65, 43.0], [3.15, 15.52, 41.93], [1.57, 0.64, 39.65], [3.15, 15.52, 37.37], [1.57, 14.64, 36.32], [1.57, 0.66, 35.08], [3.15, 15.56, 33.81], [1.57, 14.79, 32.77], [0.0, 13.81, 48.87], [3.15, 12.03, 46.64], [1.57, 12.9, 45.56], [3.15, 13.78, 44.28], [3.15, 12.03, 43.0], [1.57, 12.89, 41.93], [3.15, 13.76, 39.65], [1.57, 12.89, 37.37], [3.15, 12.02, 36.29], [3.15, 13.76, 35.02], [1.57, 12.95, 33.71], [3.15, 12.14, 32.52], [1.58, 11.19, 48.87], [1.57, 9.41, 46.64], [3.15, 10.28, 45.56], [1.57, 11.15, 44.28], [1.57, 9.4, 43.0], [3.15, 10.27, 41.93], [1.57, 11.14, 39.65], [3.15, 10.27, 37.37], [1.57, 9.4, 36.28], [1.57, 11.17, 34.95], [3.15, 10.31, 33.65], [1.57, 9.42, 32.63]], "relaxed_positions_A": [[0.01, 0.0, 7.13], [1.58, 1.57, 8.44], [0.0, 0.0, 9.76], [1.58, 1.58, 11.24], [0.0, 0.0, 12.55], [1.57, 1.57, 13.89], [0.0, 0.0, 15.35], [1.57, 1.57, 16.69], [0.0, 0.0, 18.03], [1.57, 1.57, 19.5], [0.0, 0.0, 20.83], [1.57, 1.57, 22.17], [0.0, 0.0, 23.64], [1.57, 1.57, 24.98], [3.15, 0.03, 26.35], [1.57, 1.59, 27.97], [3.15, 15.68, 29.23], [1.57, 1.54, 30.6], [0.01, 3.15, 7.13], [1.58, 4.72, 8.44], [0.0, 3.15, 9.76], [1.58, 4.72, 11.24], [0.0, 3.15, 12.55], [1.57, 4.72, 13.89], [0.0, 3.15, 15.35], [1.57, 4.72, 16.69], [0.0, 3.15, 18.03], [1.57, 4.72, 19.5], [0.0, 3.15, 20.83], [1.57, 4.72, 22.17], [0.0, 3.15, 23.64], [1.57, 4.72, 24.98], [-0.0, 3.13, 26.35], [1.57, 4.69, 27.82], [3.15, 3.22, 29.28], [1.57, 5.13, 30.46], [0.01, 6.3, 7.13], [1.58, 7.87, 8.44], [0.0, 6.3, 9.76], [1.58, 7.87, 11.24], [0.0, 6.3, 12.55], [1.57, 7.87, 13.89], [0.0, 6.3, 15.35], [1.57, 7.87, 16.69], [0.0, 6.3, 18.03], [1.57, 7.87, 19.5], [0.0, 6.3, 20.83], [1.57, 7.87, 22.17], [0.0, 6.3, 23.64], [1.57, 7.87, 24.98], [3.15, 6.28, 26.32], [1.57, 7.92, 27.72], [3.15, 6.37, 28.95], [1.57, 7.82, 30.41], [0.01, 9.45, 7.13], [1.58, 11.02, 8.44], [0.0, 9.45, 9.76], [1.58, 11.02, 11.24], [0.0, 9.45, 12.55], [1.57, 11.02, 13.89], [0.0, 9.45, 15.35], [1.57, 11.02, 16.69], [0.0, 9.45, 18.03], [1.57, 11.02, 19.5], [0.0, 9.45, 20.83], [1.57, 11.02, 22.17], [0.0, 9.45, 23.64], [1.57, 11.02, 24.98], [3.15, 9.45, 26.29], [1.57, 10.98, 27.73], [3.15, 9.45, 29.06], [1.57, 11.08, 30.42], [0.01, 12.6, 7.13], [1.58, 14.17, 8.44], [0.0, 12.6, 9.76], [1.58, 14.17, 11.24], [0.0, 12.6, 12.55], [1.57, 14.17, 13.89], [0.0, 12.6, 15.35], [1.57, 14.17, 16.69], [0.0, 12.6, 18.03], [1.57, 14.17, 19.5], [0.0, 12.6, 20.83], [1.57, 14.17, 22.17], [0.0, 12.6, 23.64], [1.57, 14.17, 24.98], [3.15, 12.61, 26.32], [1.57, 14.19, 27.8], [3.15, 12.53, 28.95], [1.57, 13.81, 30.44], [0.0, 8.57, 48.91], [3.15, 6.79, 46.67], [1.57, 7.66, 45.6], [3.15, 8.54, 44.32], [3.15, 6.78, 43.03], [1.57, 7.65, 41.96], [3.15, 8.52, 39.68], [1.57, 7.65, 37.4], [3.15, 6.79, 36.31], [3.15, 8.52, 35.0], [1.57, 7.63, 33.7], [3.15, 6.73, 32.56], [1.58, 5.95, 48.91], [1.57, 4.17, 46.67], [3.15, 5.04, 45.6], [1.57, 5.91, 44.32], [1.57, 4.16, 43.03], [3.15, 5.03, 41.96], [1.57, 5.9, 39.68], [3.15, 5.03, 37.4], [1.57, 4.18, 36.35], [1.57, 5.91, 35.01], [3.15, 4.99, 33.72], [1.57, 4.02, 32.76], [0.0, 3.32, 48.91], [3.15, 1.54, 46.67], [1.57, 2.41, 45.6], [3.15, 3.29, 44.32], [3.15, 1.54, 43.03], [1.57, 2.41, 41.96], [3.15, 3.27, 39.68], [1.57, 2.4, 37.4], [3.15, 1.54, 36.38], [3.15, 3.29, 35.11], [1.57, 2.38, 33.9], [3.15, 1.56, 32.82], [1.58, 0.7, 48.91], [1.57, 14.67, 46.67], [3.15, 15.53, 45.6], [1.57, 0.66, 44.32], [1.57, 14.66, 43.03], [3.15, 15.53, 41.96], [1.57, 0.65, 39.68], [3.15, 15.53, 37.4], [1.57, 14.65, 36.36], [1.57, 0.67, 35.13], [3.15, 15.57, 33.85], [1.57, 14.8, 32.8], [0.0, 13.82, 48.91], [3.15, 12.04, 46.67], [1.57, 12.91, 45.6], [3.15, 13.79, 44.32], [3.15, 12.03, 43.03], [1.57, 12.9, 41.96], [3.15, 13.77, 39.68], [1.57, 12.9, 37.4], [3.15, 12.03, 36.32], [3.15, 13.77, 35.05], [1.57, 12.96, 33.73], [3.15, 12.14, 32.56], [1.58, 11.2, 48.91], [1.57, 9.42, 46.67], [3.15, 10.28, 45.6], [1.57, 11.16, 44.32], [1.57, 9.41, 43.03], [3.15, 10.28, 41.96], [1.57, 11.15, 39.68], [3.15, 10.28, 37.4], [1.57, 9.41, 36.31], [1.57, 11.17, 34.99], [3.15, 10.31, 33.67], [1.57, 9.42, 32.65]], "largest_force_eV_per_A": 0.015}, "notes_on_the_results": {"warnings": ["The slab of OsAl₂ carries a field, by which its levels are put 0.27 eV higher at the interface than in its middle. The values are less sure for that.", "Alone, the slab of OsAl₂ has states deep in its gap, as a face that isn't fully reconstructed does. Its bare levels, the dipole and the work may therefore be far from a real surface's, and so may the line-up where the crystals hardly bond."]}, "run_times": ["structure search with the learned potential PET-MAD and D3 (162 atoms): 167 s on 16 vCPUs (AMD EPYC).", "r²SCAN+rVV10 potentials and edges of a bulk crystal in our DFT code (3 atoms): 3 s on 16 vCPUs (AMD EPYC).", "HSE06 band edges of a bulk crystal in our DFT code (3 atoms): 5 s on 16 vCPUs (AMD EPYC).", "r²SCAN+rVV10 relaxation of a slab in our DFT code, 5 runs (72 to 162 atoms): 50 to 689 s each on 16 vCPUs (Intel Xeon).", "r²SCAN+rVV10 single point of a slab in our DFT code, 5 runs (72 to 162 atoms): 67 to 823 s each on 16 vCPUs (Intel Xeon)."]}